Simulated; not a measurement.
{"formula": "Ba6ZnGa3", "space_group": "P2_1/m", "property": "plasma frequency and Fermi velocity", "method": {"name": "r²SCAN", "program": "The DFT code and BoltzTraP2 26.3.1", "known_error": "In our tests on 28 metals, its plasma frequencies missed the measured ones by 13% in the median and were mostly too high, most of all in the magnets Fe and FeSn, at 1.7 and 2.6 times the measured."}, "notes": ["BoltzTraP2 interpolated the bands from 612 irreducible k-points. The sums over the Fermi surface are at 300 K, without spin–orbit coupling. The plasma frequency is Drude's, unscreened. All electrons are taken to have one mean free path λ, which isn't calculated. Correlations that make electrons heavier are left out."], "caution": "The crystal's structure or ground state is in some doubt; see the notes after the results.", "values": {"plasma_frequency_eV": 1.41, "rms_fermi_velocity_1e5_m_per_s": 2.08, "resistivity_times_mean_free_path_1e-16_ohm_m2": 56.0, "lowest_plasma_frequency_eV": 1.13, "highest_plasma_frequency_eV": 1.57, "resistivity_times_mean_free_path_along_best_axis_1e-16_ohm_m2": 47.3, "resistivity_times_mean_free_path_along_worst_axis_1e-16_ohm_m2": 79.8}, "structure": {"cell": {"a": 10.214, "b": 5.726, "c": 13.646, "beta": 112.65}, "sites": [["Ba", "2e", 0.0306, 0.25, 0.4139], ["Ba", "2e", 0.236, 0.25, 0.9883], ["Ba", "2e", 0.3846, 0.25, 0.369], ["Ba", "2e", 0.3569, 0.25, 0.6465], ["Ba", "2e", 0.6709, 0.25, 0.1714], ["Ba", "2e", 0.8316, 0.25, 0.8384], ["Zn", "2e", 0.5329, 0.25, 0.9079], ["Ga", "2e", 0.0493, 0.25, 0.7104], ["Ga", "2e", 0.7483, 0.25, 0.5397], ["Ga", "2e", 0.9966, 0.25, 0.1501]], "relaxed_in": "r²SCAN", "starting_structure": "a guess, made by putting other elements into a known structure and scaling its cell"}, "ground_state": {"method": "r²SCAN", "program": "dft", "energy_above_hull_meV_per_atom": 93, "magnetic_order": "none"}, "notes_on_the_results": {"notes": ["The plasma frequency is 1.57 eV along b, 1.48 at 9° from a and 1.13 at 9° from the normal to the ab plane, with a root mean square of 1.41. On their own k-mesh, these sums have 0.64 states per eV and atom at the Fermi level.", "The resistivity times λ is 47.3 × 10⁻¹⁶ Ω m² along b, 50.2 at 12° from a and 79.8 at 12° from the normal to the ab plane, with a harmonic mean of 56.0.", "The remaining notes are on the crystal's structure and ground state.", "Started from a learned potential's guess instead, DFT relaxes the crystal into another form, with space group P2_1/m and 41.81 Å³ per atom, which is 21 meV per atom lower, and which the energy above the hull doesn't count."]}, "run_times": {"this_property": ["r²SCAN single point with band energies, 7 runs (20 atoms, 60 k-points): from 21 s (bands at 33 k-points) to 1.7 min (bands at 612 k-points) on 16 vCPUs (AMD EPYC), summing to 8.0 min.", "BoltzTraP2, band interpolation and Boltzmann transport, 4 runs (20 atoms): from 4 s (10 bands, 33 irreducible k-points) to 5 s (12 bands, 612 irreducible k-points) on 4 vCPUs (AMD EPYC), summing to 17 s.", "Together these used 2.2 vCPU-hours."]}}